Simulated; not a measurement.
{"formula": "LaMnIn4", "space_group": "Pmma", "property": "magnetocrystalline anisotropy and orbital moments", "method": {"name": "r²SCAN with spin–orbit coupling, in the projected form, by second variation, summed by tetrahedra", "program": "dft", "known_error": "On 20 ferromagnetic metals in our tests, given their measured structures and orders, it had the measured easy direction for 16 and the anisotropy constant within a factor of two for 10, but another order can reverse its sign. r²SCAN has no unique form for spins that can tilt. On 60 random magnets with small cells, in the DFT code but with smearing, older PAW data and coarser k-meshes, the spin–orbit part in its multicollinear form, which we trust less, differed from the projected form's by a median of 21%, and had the other sign for 6. In the projected form, second variation came within 10% of self-consistent runs for 56 of the 58 of those that had both."}, "notes": ["The anisotropy is for 0 K, and includes the dipolar energy. We haven't tested the orbital moments against measurements.", "An element's sites are numbered as they come in the structure.", "The remaining notes are on the crystal's structure and ground state.", "r²SCAN can give a metal moments that are too large, or that the real one lacks, and can choose the wrong order."], "caution": "The crystal's structure or ground state is in some doubt; see the notes after the results.", "structure": {"cell": {"a": 8.526, "b": 4.508, "c": 7.653}, "sites": [["La", "2e", 0.25, 0, 0.3743], ["Mn", "2e", 0.25, 0, 0.7907], ["In", "2a", 0, 0, 0], ["In", "2f", 0.25, 0.5, 0.0527], ["In", "4j", 0.0668, 0.5, 0.6793]], "relaxed_in": "r²SCAN", "starting_structure": "a guess, made by putting other elements into a structure that a learned potential had relaxed, and scaling its cell"}, "values": {"anisotropy_constant_MJ_per_m3": 0.74, "anisotropy_energy_meV_per_magnetic_atom": 0.68, "easy_axis": "c", "hard_axis": "b", "direction_is_clear_of_the_k_point_error": true, "orbital_moments_μB": {"spins along c": {"Mn": 0.029, "In3": -0.003}, "spins along a": {"Mn": 0.009, "In3": -0.002}}}, "ground_state": {"method": "r²SCAN", "program": "dft", "energy_above_hull_meV_per_atom": 75, "magnetic_order": "antiferromagnetic"}, "notes_on_the_results": {"notes": ["In the calculated order, spins are parallel out to 4.51 Å, and opposed in all of the Mn–Mn pairs at 5.33 Å and in all at 6.16 Å. The real crystal's pattern can be another.", "Spin–orbit coupling is added to the collinear state by second variation. In r²SCAN the spin moments within atomic spheres are Mn ±3.60, In3 ±0.04 μB.", "The easiest direction is c. Spins along a cost 0.68 meV per magnetic atom more, and along b, the hardest, 0.71. The barrier between the first two is K = 0.74 MJ/m³, to within about 0.06 from the k-points and how they are summed.", "In meV per magnetic atom, the energy along a less that along c is made of +0.65 from spin–orbit coupling in second variation with smearing, +0.02 from removing the smearing and +0.01 from the dipolar fields between the atoms (without a sample's shape). Half the change in each element's spin–orbit energy is La +0.23, Mn +0.22, In +0.20. That splits what two elements cause together equally between them, and would add up to the first part if second order were exact.", "Orbital moments are means over a site's atoms, projected on orthogonalised (Löwdin) atomic orbitals, in second variation, and positive where parallel to the atom's spin.", "The dipolar part is summed over the spin density of the run without spin–orbit coupling. It leaves out each atom's field on itself, taking an atom to be all the points that lie nearest to it.", "In its projected form, r²SCAN sees the spin density only along the direction that is being tested, so a tilt of the spins away from that direction has no exchange field.", "The finest k-mesh has 4,320 points. The directions' energies are summed on it by tetrahedra, which have no smearing but converge more slowly with the k-mesh. The density, the spin and orbital moments and the elements' shares have a Gaussian smearing of 0.1 eV. The PAW data and the cutoff, of 528 eV, are the defaults of the DFT code.", "The remaining notes are on the crystal's structure and ground state.", "Another structure of this formula, one built by analogy with a form of LaNiIn₄, in space group Cmcm, lies 40 meV per atom below the crystal."]}, "run_times": {"this_property": ["r²SCAN single point (12 atoms, 160 k-points, spin-polarised): 61 s on 8 vCPUs (Intel Xeon).", "NumPy and SciPy, dipolar sum over the spin density: 18 s on 8 vCPUs (Intel Xeon).", "r²SCAN single point with force-theorem magnetic anisotropy, continued from the converged state, 2 runs (12 atoms, 160 k-points, spin-polarised): 8.1 min (1,280-point k-mesh for the non-self-consistent bands) and 19 min (4,320-point k-mesh for the non-self-consistent bands) on 8 vCPUs (Intel Xeon).", "Together these used 3.8 vCPU-hours."]}}